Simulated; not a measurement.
{"material": "P2₁2₁2 As₂SO₆(001) on P3₁21 Te(10-10)", "family": "junctions of semiconductors and insulators", "design": {"substrate": "Te", "film": "As2SO6", "fit": 1}, "method": "One abrupt interface between two stoichiometric slabs in vacuum, at 0 K, with the film strained to the substrate. Indices are on the axes of each space group's standard setting. Each crystal was relaxed beforehand in r²SCAN+rVV10 in VASP. The learned potential PET-MAD ranked its faces and endings, and with D3 chose the arrangement, and but for magnetic metals and some other magnets set the film's thinning and inner displacements and each slab's far face, which DFT holds as they are. r²SCAN+rVV10 in our DFT code (PAW, 480 eV, dipole correction) relaxed up to 6 Å on each side of the interface, and the same atoms of each slab alone, for up to three pairs of endings. The values are those of the pair with the highest work of separation less the cost of its two cuts, which is the potential's less what the bare slabs gain in DFT. Band edges are those of the unstrained bulk crystals in HSE06, plus any spin–orbit shift from r²SCAN in VASP, lined up by the atoms' potentials in each slab's middle, and followed to the interface along any field there.", "check_against_measurements": {"summary": "The valence offsets were compared with published measurements on 103 pairs, whatever face was measured, and the conduction offsets on 40, many of them derived from measured gaps. They were 0.91 and 0.93 eV off (root mean square). Half of the valence offsets were within 0.38 eV, but 19 missed by over 1 eV, and the worst by 3.9 eV. Sorted afterwards, those with a face that is said to be made neutral by a partly filled plane, or with a warning of a field, did no better than predicting no change, and those with a gap of over 6 eV were about 1.2 eV off. The work and the dipole are unchecked. About a fifth of the library was added after this comparison: most of its magnets, ordered alloys and semimetals, every crystal of over 24 atoms, and those with Pr, Nd or a noble gas.", "properties": {"valence offset": {"bar": "missed, with a mean error in a change of 0.92 eV, against a bar of 0.35 and 1.76 for predicting no change", "least_change_taken_as_resolved": "0.95 eV"}, "conduction offset": {"bar": "missed, with a mean error in a change of 0.70 eV, against a bar of 0.35 and 1.42 for predicting no change", "least_change_taken_as_resolved": "0.95 eV"}}}, "warnings": ["Nothing tests how far the two crystals would react in time, or whether this interface could be grown. Other faces, endings or oxygen contents can give very different values."], "substrate": {"formula": "Te", "space_group": "P3_121", "lattice_lengths_A": [4.467, 4.467, 5.95], "face": "(10-10)", "cells_in_the_ending": 1, "outer_planes_before_relaxing": "Te, Te at 1.0 Å, Te at 2.1 Å", "hse06_gap_eV": 0.41, "r2scan_rvv10_gap_without_spin_orbit_coupling_eV": 0.34, "spin_orbit_coupling_included": true, "bare_ionisation_energy_eV": 4.7, "bare_electron_affinity_eV": 4.29}, "film": {"formula": "As2SO6", "space_group": "P2_12_12", "lattice_lengths_A": [4.614, 11.477, 4.665], "face": "(001)", "cells_in_the_ending": 1, "outer_planes_before_relaxing": "O₂, As₂S at 0.8 Å, O₂ at 1.1 Å, O₄ at 1.7 Å", "on_the_relaxed_bare_face": "each element's outermost atom lies at a depth of 0.0 Å for O, 0.7 Å for As and 0.7 Å for S", "note": "The lattice lengths are the unstrained crystal's, and the bare levels the strained film's.", "hse06_gap_eV": 5.72, "r2scan_rvv10_gap_without_spin_orbit_coupling_eV": 4.84, "spin_orbit_coupling_included": true, "bare_ionisation_energy_eV": 7.89, "bare_electron_affinity_eV": 2.17}, "fit": "1 cell of As₂SO₆(001) on 2 of Te(10-10), with [100] along [1-210], in 53.2 Å² and 108 atoms; the film is strained by +3.7% and −3.2% in the plane and −1.0% along its normal", "values": {"valence_offset_eV": -3.24, "conduction_offset_eV": 2.07, "work_of_separation_J_per_m2": 0.22, "shortest_distance_across_A": 3.15, "interface_dipole_eV": -0.06, "alignment": "straddling (type I), with the lower conduction edge in Te and the higher valence edge in Te"}, "standard_errors": {}, "definitions": {"valence_offset_eV": "The film's valence edge less the substrate's.", "conduction_offset_eV": "The film's conduction edge less the substrate's.", "work_of_separation_J_per_m2": "The energy to part the interface into two relaxed slabs, with the film still strained.", "shortest_distance_across_A": "The shortest distance between an atom of the substrate and one of the film.", "interface_dipole_eV": "How far joining raises the film's levels against the substrate's, from where a common vacuum level puts them."}, "search": ["the learned potential PET-MAD, with D3's dispersion, relaxed 32 placings, and has a work of separation of 0.26 J/m² for this one", "Te ends, before relaxing and in one cell of its face, in Te, Te at 1.0 Å, Te at 2.1 Å", "As₂SO₆ ends, before relaxing and in one cell of its face, in O₂, As₂S at 0.8 Å, O₂ at 1.1 Å, O₄ at 1.7 Å", "As₂SO₆ is chiral, and the search may have laid it in either hand"], "other_endings": [], "bonding": "shortest distance across 3.15 Å (O–Te, the film's atom first); contacts within 1.17 times their covalent radii and 0.7 Å of both atoms' shortest: none", "structure": {"cell_A": [[4.467, 0.0, 0.0], [0.0, 11.901, 0.0], [0.0, 0.0, 56.0]], "symbols": "Te Te Te Te Te Te Te Te Te Te Te Te Te Te Te Te Te Te Te Te Te Te Te Te Te Te Te Te Te Te Te Te Te Te Te Te O O S As As O O O O O O O O As As S O O O O S As As O O O O O O O O As As S O O O O S As As O O O O O O O O As As S O O O O S As As O O O O O O O O As As S O O", "substrate_atoms": 36, "positions_from_the_learned_potential_A": [[2.75, 11.79, 7.49], [1.07, 1.9, 8.4], [2.82, 3.88, 9.52], [0.57, 11.89, 11.41], [3.28, 1.98, 12.42], [0.59, 3.97, 13.45], [2.83, 0.0, 15.27], [1.05, 1.98, 16.29], [2.83, 3.97, 17.32], [0.59, 0.0, 19.13], [3.28, 1.98, 20.16], [0.59, 3.97, 21.19], [2.83, 0.0, 23.0], [1.05, 1.98, 24.03], [2.81, 3.97, 25.05], [0.57, 0.04, 26.92], [3.29, 2.03, 28.02], [0.49, 4.07, 28.94], [2.75, 5.84, 7.49], [1.07, 7.85, 8.4], [2.82, 9.83, 9.52], [0.57, 5.94, 11.41], [3.28, 7.93, 12.42], [0.59, 9.92, 13.45], [2.83, 5.95, 15.27], [1.05, 7.93, 16.29], [2.83, 9.92, 17.32], [0.59, 5.95, 19.13], [3.28, 7.93, 20.16], [0.59, 9.92, 21.19], [2.83, 5.95, 23.0], [1.05, 7.93, 24.03], [2.82, 9.93, 25.05], [0.5, 6.03, 26.91], [3.2, 8.01, 27.96], [0.43, 10.0, 28.93], [1.12, 4.9, 48.51], [4.25, 2.84, 48.51], [0.46, 3.87, 47.77], [1.58, 7.42, 47.83], [3.81, 0.3, 47.82], [3.25, 6.97, 47.56], [2.14, 0.75, 47.54], [1.49, 3.25, 46.8], [3.9, 4.48, 46.78], [3.73, 10.45, 47.02], [1.69, 9.18, 47.05], [1.02, 6.68, 46.31], [4.36, 1.06, 46.3], [3.81, 6.18, 46.02], [1.58, 1.56, 46.02], [2.7, 9.81, 46.08], [3.36, 8.79, 45.31], [2.0, 10.81, 45.31], [1.12, 4.91, 43.95], [4.3, 2.83, 43.96], [0.47, 3.87, 43.19], [1.56, 7.51, 43.1], [3.86, 0.2, 43.12], [3.24, 7.01, 42.83], [2.19, 0.71, 42.85], [1.52, 3.26, 42.24], [3.89, 4.46, 42.25], [3.76, 10.41, 42.23], [1.67, 9.22, 42.24], [1.0, 6.65, 41.61], [4.41, 1.07, 41.64], [3.79, 6.15, 41.34], [1.62, 1.56, 41.36], [2.71, 9.81, 41.29], [3.32, 8.75, 40.53], [2.1, 10.87, 40.53], [1.09, 4.93, 39.33], [4.34, 2.8, 39.33], [0.47, 3.87, 38.57], [1.56, 7.51, 38.48], [3.86, 0.2, 38.51], [3.24, 7.01, 38.21], [2.19, 0.71, 38.23], [1.52, 3.26, 37.62], [3.89, 4.46, 37.63], [3.76, 10.41, 37.61], [1.67, 9.22, 37.62], [1.0, 6.65, 37.0], [4.41, 1.07, 37.02], [3.79, 6.15, 36.72], [1.62, 1.56, 36.75], [2.71, 9.81, 36.67], [3.34, 8.77, 35.9], [2.07, 10.85, 35.9], [1.15, 4.89, 34.44], [4.26, 2.87, 34.44], [0.47, 3.88, 33.66], [1.56, 7.45, 33.85], [3.86, 0.3, 33.86], [3.23, 6.95, 33.55], [2.19, 0.78, 33.56], [1.5, 3.23, 32.72], [3.93, 4.51, 32.69], [3.75, 10.45, 33.15], [1.7, 9.2, 33.13], [1.0, 6.75, 32.27], [4.42, 0.99, 32.28], [3.79, 6.28, 31.99], [1.63, 1.46, 32.0], [2.74, 9.82, 32.2], [3.41, 8.8, 31.43], [2.08, 10.85, 31.42]], "relaxed_positions_A": [[2.75, 11.79, 7.49], [1.07, 1.9, 8.4], [2.82, 3.88, 9.52], [0.57, 11.89, 11.41], [3.28, 1.98, 12.42], [0.59, 3.97, 13.45], [2.83, 0.0, 15.27], [1.05, 1.98, 16.29], [2.83, 3.97, 17.32], [0.59, 0.0, 19.13], [3.28, 1.98, 20.16], [0.59, 3.97, 21.19], [2.83, 0.0, 23.0], [1.05, 1.98, 24.03], [2.82, 3.96, 25.04], [0.59, 0.03, 26.87], [3.3, 2.01, 27.98], [0.52, 4.05, 28.93], [2.75, 5.84, 7.49], [1.07, 7.85, 8.4], [2.82, 9.83, 9.52], [0.57, 5.94, 11.41], [3.28, 7.93, 12.42], [0.59, 9.92, 13.45], [2.83, 5.95, 15.27], [1.05, 7.93, 16.29], [2.83, 9.92, 17.32], [0.59, 5.95, 19.13], [3.28, 7.93, 20.16], [0.59, 9.92, 21.19], [2.83, 5.95, 23.0], [1.05, 7.93, 24.03], [2.81, 9.93, 25.05], [0.53, 6.0, 26.89], [3.21, 7.99, 27.9], [0.46, 9.98, 28.85], [1.12, 4.91, 48.47], [4.25, 2.85, 48.46], [0.45, 3.87, 47.72], [1.57, 7.43, 47.79], [3.81, 0.3, 47.78], [3.25, 6.97, 47.51], [2.13, 0.75, 47.5], [1.48, 3.26, 46.76], [3.9, 4.49, 46.74], [3.72, 10.46, 46.97], [1.68, 9.18, 47.01], [1.01, 6.68, 46.26], [4.36, 1.07, 46.26], [3.8, 6.19, 45.98], [1.57, 1.56, 45.98], [2.69, 9.81, 46.04], [3.36, 8.79, 45.26], [2.0, 10.81, 45.26], [1.12, 4.91, 43.91], [4.3, 2.83, 43.92], [0.47, 3.87, 43.14], [1.56, 7.51, 43.06], [3.86, 0.21, 43.08], [3.23, 7.02, 42.79], [2.18, 0.71, 42.81], [1.51, 3.27, 42.2], [3.89, 4.47, 42.2], [3.76, 10.41, 42.19], [1.66, 9.22, 42.2], [1.0, 6.65, 41.57], [4.41, 1.07, 41.59], [3.79, 6.15, 41.3], [1.62, 1.57, 41.32], [2.71, 9.82, 41.25], [3.32, 8.75, 40.49], [2.1, 10.88, 40.49], [1.08, 4.93, 39.29], [4.33, 2.81, 39.29], [0.47, 3.87, 38.53], [1.56, 7.51, 38.44], [3.86, 0.21, 38.46], [3.23, 7.02, 38.17], [2.18, 0.71, 38.19], [1.51, 3.27, 37.58], [3.89, 4.47, 37.59], [3.76, 10.41, 37.57], [1.66, 9.22, 37.58], [1.0, 6.65, 36.95], [4.41, 1.07, 36.98], [3.79, 6.15, 36.68], [1.62, 1.57, 36.7], [2.71, 9.82, 36.63], [3.35, 8.77, 35.87], [2.07, 10.86, 35.87], [1.14, 4.88, 34.46], [4.27, 2.84, 34.47], [0.47, 3.86, 33.68], [1.57, 7.44, 33.82], [3.84, 0.29, 33.84], [3.24, 6.93, 33.54], [2.17, 0.78, 33.54], [1.48, 3.23, 32.72], [3.92, 4.49, 32.73], [3.73, 10.44, 33.16], [1.68, 9.18, 33.11], [1.0, 6.73, 32.25], [4.4, 0.98, 32.27], [3.8, 6.25, 31.97], [1.6, 1.46, 31.98], [2.73, 9.81, 32.18], [3.41, 8.79, 31.43], [2.08, 10.84, 31.41]], "largest_force_eV_per_A": 0.144}, "run_times": ["structure search with the learned potential PET-MAD and D3 (108 atoms): 323 s on 16 vCPUs (AMD EPYC).", "r²SCAN+rVV10 potentials and edges of a bulk crystal in our DFT code, 2 runs (3 to 18 atoms): 4 to 10 s each on 16 vCPUs (AMD EPYC, Intel Xeon).", "HSE06 band edges of a bulk crystal in our DFT code, 2 runs (3 to 18 atoms): 7 to 16 s each on 16 vCPUs (AMD EPYC).", "r²SCAN+rVV10 relaxation of a slab in our DFT code, 3 runs (36 to 108 atoms): 44 to 514 s each on 16 vCPUs (AMD EPYC, Intel Xeon).", "r²SCAN+rVV10 single point of a slab in our DFT code, 3 runs (36 to 108 atoms): 36 to 144 s each on 16 vCPUs (Intel Xeon)."]}